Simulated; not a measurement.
{"formula": "Ag2Pd(SO4)2", "space_group": "P-1", "property": "elastic stiffness", "method": {"name": "r²SCAN, from the stresses under strains of about 1% with the atoms relaxed, at 0 K", "program": "dft", "known_error": "In our tests of r²SCAN on semiconductors and insulators without moments, the bulk modulus was typically 6% from the measured one (167 crystals), and the shear modulus 4%, mostly too high (57)."}, "notes": ["The constants are the independent ones, in Voigt's notation, with x along a and y in the plane of a and b.", "The first three moduli are a polycrystal's, as Hill's means of Reuss's and Voigt's bounds, and they give the sound speeds and the Debye temperature. The hydrostatic bulk modulus is a single crystal's, in the limit of zero pressure. The minimum conductivity is Cahill's estimate of what vibrations alone would carry in the same solid fully disordered, at high temperature, and isn't the crystal's.", "An elastically stable crystal can still have unstable vibrations.", "The remaining notes are on the crystal's structure and ground state.", "r²SCAN puts Cu's and Ag's filled d levels too high, so such a compound's gap is typically 0.8 to 1.5 eV too narrow, and can close."], "caution": "Some of these results are doubtful; see the notes after them.", "structure": {"cell": {"a": 4.804, "b": 6.23, "c": 6.906, "alpha": 75.17, "beta": 83.06, "gamma": 67.78}, "sites": [["Ag", "2i", 0.3355, 0.2907, 0.2975], ["Pd", "1a", 0, 0, 0], ["S", "2i", 0.3825, 0.3004, 0.7842], ["O", "2i", 0.2175, 0.549, 0.6911], ["O", "2i", 0.2296, 0.2196, 0.9794], ["O", "2i", 0.32, 0.7069, 0.1554], ["O", "2i", 0.4257, 0.1389, 0.653]], "relaxed_in": "r²SCAN", "starting_structure": "a guess, made by putting other elements into another crystal's structure, and relaxing or resizing it with learned potentials"}, "values": {"bulk_modulus_GPa": 40.7, "shear_modulus_GPa": 8.0, "young_modulus_GPa": 22.5, "poisson_ratio": 0.41, "elastically_stable": true, "elastic_constants_GPa": {"C11": 88.3, "C12": 40.9, "C13": 39.6, "C22": 68.3, "C23": 44.0, "C33": 62.0, "C44": 12.1, "C55": 7.1, "C66": 5.3, "C14": -7.1, "C15": 8.5, "C16": 5.3, "C24": -2.4, "C25": 5.0, "C26": 1.3, "C34": 0.8, "C35": 7.2, "C36": 5.2, "C45": 1.8, "C46": -1.4, "C56": -2.8}, "density_g_per_cm3": 4.62, "hydrostatic_bulk_modulus_GPa": 29.5, "bulk_modulus_bounds_GPa": [29.5, 52.0], "shear_modulus_bounds_GPa": [4.8, 11.2], "universal_anisotropy_index": 7.3, "bulk_over_shear_modulus": 5.09, "young_moduli_along_x_y_z_GPa": [43.9, 30.2, 21.8], "linear_compressibilities_along_x_y_z_per_TPa": [12.8, -0.31, 21.0], "longitudinal_sound_speed_km_per_s": 3.34, "transverse_sound_speed_km_per_s": 1.32, "mean_sound_speed_km_per_s": 1.49, "debye_temperature_K": 183, "minimum_lattice_thermal_conductivity_W_per_m_K": 0.57}, "ground_state": {"method": "r²SCAN", "program": "dft", "energy_above_hull_meV_per_atom": 0, "magnetic_order": "none"}, "notes_on_the_results": {"notes": ["The crystal is so anisotropic that its polycrystal's moduli are only a rough guide."]}, "run_times": {"this_property": ["r²SCAN relaxation in a fixed cell for the elastic constants, 13 runs (13 atoms, 112 k-points): from 9 s (2 steps) to 24 s (6 steps) on 16 vCPUs (AMD EPYC), summing to 4.1 min."]}}